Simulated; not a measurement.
{"material": "amorphous As₁₇Si₅Se₇₈", "family": "chalcogenide glasses", "design": {"Ge": 0, "As": 17, "Sb": 0, "Si": 5, "Ga": 0, "chalcogens": {"Se": 100}}, "nominal_atomic_percent": {"As": 17, "Si": 5, "Se": 78.0}, "method": "One small cell of this glass, which a learned potential quenched from the melt. r²SCAN-D3 in the DFT code relaxed the atoms without spin, in a cell whose volume the potential had set, and HSE06 was run on the result. A gap lies between a cell's highest filled and lowest empty levels at Γ. The gap without tail states leaves about four orbitals per hundred atoms out of each band. The formation energy is from the elements' crystals, with no correction. The quench is many orders of magnitude faster than any real melt's, and the glass has no hydrogen or pores, so a deposited film may be denser or lighter. This composition may crystallise or unmix when it is really melted. In tests r²SCAN-D3 lowered the potential's resting cells by 20 to 75 meV/atom, so the potential's structures are approximate.", "check_against_measurements": "None of these values has been checked against measurements.", "atoms_in_the_cell": {"As": 14, "Se": 64, "Si": 4}, "shows_crystalline_order": false, "formation_energy_ev_per_atom": -0.04, "r2scan_gap_ev": 0.735, "r2scan_gap_without_tail_states_ev": 1.832, "hse06_gap_ev": 1.178, "hse06_gap_without_tail_states_ev": 2.403, "relaxation": {"converged": true, "steps": 29, "energy_change_ev": -3.417, "largest_force_left_ev_per_angstrom": 0.037}, "structure_from_the_learned_potential": {"cubic_cell_side_angstrom": 13.681, "positions_angstrom": {"As": [[13.68, 8.656, 9.433], [1.673, 13.5, 1.454], [11.253, 9.899, 2.388], [0.596, 4.846, 11.254], [7.294, 11.613, 12.018], [6.862, 0.943, 13.383], [8.387, 2.933, 4.694], [6.667, 3.829, 7.826], [13.111, 7.685, 5.862], [5.158, 10.836, 7.242], [10.163, 7.613, 11.501], [10.743, 2.967, 7.361], [2.322, 10.089, 2.627], [2.764, 7.12, 12.572]], "Se": [[4.82, 5.879, 12.911], [13.324, 11.594, 5.311], [8.591, 11.348, 6.319], [6.951, 6.372, 4.451], [10.533, 3.939, 4.232], [0.936, 13.304, 12.83], [4.444, 9.543, 10.765], [11.648, 1.359, 1.209], [12.461, 13.106, 3.701], [4.3, 9.523, 1.336], [4.859, 5.33, 7.254], [2.331, 6.269, 10.297], [5.435, 1.254, 5.481], [12.894, 10.671, 0.802], [8.301, 1.283, 2.896], [12.28, 2.64, 12.935], [5.05, 1.745, 7.712], [10.445, 12.077, 3.056], [3.153, 12.618, 9.416], [0.76, 8.947, 1.176], [9.189, 1.401, 6.379], [7.049, 12.276, 7.768], [12.781, 1.678, 7.02], [9.99, 7.386, 0.236], [6.678, 0.084, 11.116], [1.75, 2.232, 1.308], [7.417, 11.395, 4.25], [2.617, 8.38, 4.332], [1.233, 13.2, 8.16], [8.501, 5.775, 7.669], [13.025, 5.884, 7.564], [8.048, 12.623, 0.4], [8.703, 2.471, 12.968], [6.357, 8.784, 7.646], [11.905, 10.064, 8.54], [0.755, 10.256, 11.126], [4.06, 13.16, 1.218], [5.257, 10.67, 4.809], [7.813, 7.68, 10.933], [10.365, 8.348, 8.051], [11.516, 0.115, 9.491], [10.438, 2.199, 9.664], [3.419, 1.605, 4.285], [6.646, 6.953, 2.197], [6.589, 4.158, 10.215], [9.998, 4.564, 1.998], [10.256, 5.224, 10.949], [4.827, 7.807, 9.156], [1.685, 12.573, 5.927], [13.651, 2.731, 5.084], [13.152, 6.314, 3.884], [1.554, 5.323, 7.667], [5.022, 5.082, 4.91], [4.712, 5.752, 1.582], [9.438, 9.616, 0.794], [10.724, 7.906, 5.764], [9.375, 11.169, 10.795], [1.162, 5.565, 13.478], [2.215, 3.18, 5.652], [10.848, 12.814, 11.546], [1.901, 2.806, 11.178], [1.746, 6.472, 3.269], [1.789, 9.307, 7.923], [4.057, 11.278, 13.471]], "Si": [[2.56, 10.427, 9.748], [0.775, 1.892, 12.941], [8.263, 5.678, 9.912], [9.594, 2.392, 1.377]]}}, "structure_relaxed_by_dft": {"cubic_cell_side_angstrom": 13.681, "positions_angstrom": {"As": [[13.644, 9.177, 9.05], [2.278, 0.032, 1.862], [11.204, 9.569, 2.186], [0.599, 4.647, 11.241], [7.445, 11.862, 11.979], [7.15, 1.072, 0.035], [8.212, 2.581, 4.774], [6.681, 3.906, 8.576], [12.937, 7.258, 5.763], [5.082, 10.83, 6.802], [10.222, 8.066, 11.753], [10.84, 2.643, 7.097], [1.9, 10.073, 1.622], [2.484, 6.667, 13.231]], "Se": [[4.522, 5.359, 13.527], [0.752, 11.421, 4.861], [8.56, 10.72, 5.889], [6.807, 5.974, 4.615], [10.088, 4.11, 4.608], [1.332, 13.22, 13.346], [4.637, 10.298, 10.135], [12.018, 1.819, 1.616], [13.168, 12.376, 3.088], [4.064, 9.491, 0.725], [4.768, 5.235, 7.887], [2.306, 6.333, 10.847], [5.393, 0.407, 5.662], [12.26, 10.359, 0.171], [8.932, 0.989, 3.025], [12.554, 2.345, 13.043], [4.857, 0.921, 7.803], [10.953, 11.698, 3.354], [2.838, 13.239, 9.14], [0.347, 8.822, 0.275], [8.858, 1.334, 6.746], [7.215, 11.795, 7.458], [12.418, 1.177, 6.007], [9.526, 7.342, 0.262], [6.619, 0.396, 11.445], [2.14, 2.414, 1.411], [7.439, 11.586, 4.025], [1.973, 8.661, 3.606], [0.921, 0.149, 7.79], [8.508, 5.402, 7.993], [12.679, 5.489, 7.43], [8.302, 12.659, 0.416], [9.007, 2.586, 13.163], [5.536, 8.515, 6.963], [11.87, 10.516, 8.12], [0.758, 10.764, 10.697], [4.637, 13.108, 1.493], [5.406, 10.434, 4.398], [8.059, 8.186, 10.624], [10.401, 8.715, 7.87], [12.124, 0.243, 9.839], [11.361, 2.454, 9.426], [4.172, 1.579, 4.133], [5.4, 7.135, 3.162], [6.787, 4.547, 10.9], [9.403, 4.592, 2.389], [10.461, 5.71, 11.189], [4.824, 8.122, 9.24], [1.858, 13.3, 5.687], [13.66, 2.986, 4.986], [12.774, 6.319, 3.573], [1.237, 5.162, 7.813], [5.257, 4.549, 5.665], [4.357, 5.232, 2.161], [8.932, 9.307, 1.402], [10.654, 7.968, 5.64], [9.482, 11.536, 10.736], [0.652, 5.144, 13.607], [1.875, 3.407, 6.121], [10.968, 13.121, 11.665], [1.893, 2.565, 11.183], [1.431, 6.447, 3.07], [1.873, 9.66, 7.593], [4.435, 11.594, 13.413]], "Si": [[2.565, 10.922, 9.333], [1.103, 1.783, 13.161], [8.427, 5.976, 10.205], [9.84, 2.506, 1.576]]}}, "run_times": ["a learned potential's quench at 0.5 K/ps in LAMMPS, 4 melts to a run, 4 runs (400 atoms): 7,830 to 7,928 s each on 4 vCPUs (AMD EPYC).", "a learned potential's quench of 6 small cells in LAMMPS (81 atoms): 336 s on 4 vCPUs (AMD EPYC).", "r²SCAN-D3 relaxation, 6 runs (81 to 82 atoms): 315 to 538 s each on 16 vCPUs (AMD EPYC).", "r²SCAN-D3 single point, 6 runs (81 to 82 atoms): 12 to 19 s each on 16 vCPUs (AMD EPYC).", "HSE06 single point, 6 runs (81 to 82 atoms): 38 to 55 s each on 16 vCPUs (AMD EPYC, Intel Xeon)."]}